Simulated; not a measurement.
{"formula": "Y3Ni2Sn2", "space_group": "Immm", "property": "plasma frequency and Fermi velocity", "method": {"name": "r²SCAN", "program": "The DFT code and BoltzTraP2 26.3.1", "known_error": "In our tests on 28 metals, its plasma frequencies missed the measured ones by 13% in the median and were mostly too high, most of all in the magnets Fe and FeSn, at 1.7 and 2.6 times the measured."}, "notes": ["BoltzTraP2 interpolated the bands from 3784 irreducible k-points. The sums over the Fermi surface are at 300 K, without spin–orbit coupling. The plasma frequency is Drude's, unscreened. All electrons are taken to have one mean free path λ, which isn't calculated. Correlations that make electrons heavier are left out.", "These are the figures of the magnetic order that is given, and can change much with that order."], "caution": "The crystal's structure or ground state is in some doubt; see the notes after the results.", "structure": {"cell": {"a": 4.389, "b": 4.224, "c": 17.649}, "sites": [["Y", "2a", 0, 0, 0], ["Y", "4j", 0.5, 0, 0.1731], ["Ni", "4i", 0, 0, 0.4372], ["Sn", "4j", 0.5, 0, 0.357]], "relaxed_in": "r²SCAN", "starting_structure": "a guess, made by putting other elements into a known structure and scaling its cell"}, "values": {"plasma_frequency_eV": 2.16, "rms_fermi_velocity_1e5_m_per_s": 3.13, "resistivity_times_mean_free_path_1e-16_ohm_m2": 35.7, "lowest_plasma_frequency_eV": 1.52, "highest_plasma_frequency_eV": 2.75, "resistivity_times_mean_free_path_along_best_axis_1e-16_ohm_m2": 21.9, "resistivity_times_mean_free_path_along_worst_axis_1e-16_ohm_m2": 67.0}, "ground_state": {"method": "r²SCAN", "program": "dft", "energy_above_hull_meV_per_atom": 78, "magnetic_order": "antiferromagnetic"}, "notes_on_the_results": {"notes": ["The plasma frequency is 2.75 eV along b, 2.03 along a and 1.52 along c, with a root mean square of 2.16. On their own k-mesh, these sums have 0.43 states per eV and atom at the Fermi level.", "The resistivity times λ is 21.9 × 10⁻¹⁶ Ω m² along b, 42.5 along a and 67.0 along c, with a harmonic mean of 35.7.", "The remaining notes are on the crystal's structure and ground state.", "Only some starts reach its moments, and DFT often gives such a metal moments that the real one lacks, so this one's may not be real."]}, "run_times": {"this_property": ["r²SCAN single point with band energies, 18 runs (14 atoms, 256 k-points, spin-polarised): from 49 s (bands at 473 k-points) to 2.8 min (bands at 471 k-points) on 16 vCPUs, summing to 25 min.", "BoltzTraP2, band interpolation and Boltzmann transport, 4 runs (14 atoms, 20 bands): from 5 s (77 irreducible k-points) to 15 s (1,412 irreducible k-points) on 4 vCPUs (AMD EPYC), summing to 32 s.", "BoltzTraP2, band interpolation and Boltzmann transport (14 atoms, 20 bands, 3,784 irreducible k-points): 43 s on 32 vCPUs (AMD EPYC).", "Together these used 7.1 vCPU-hours."]}}